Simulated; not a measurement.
{"material": "amorphous Si₄₀La₃₇Al₂₃ oxynitride with 20% N", "family": "silicate, aluminate and oxynitride glasses", "design": {"Al": 23, "Mg": 0, "Sr": 0, "La": 37, "Y": 0, "Sc": 0, "Ta": 0, "Ti": 0, "nitrogen": 20}, "nominal_atomic_percent": {"Si": 15.71, "La": 14.54, "Al": 9.04, "O": 48.57, "N": 12.14}, "method": "One small cell of this glass, which a learned potential quenched from the melt. r²SCAN in the DFT code relaxed the atoms without spin, in a cell whose volume the potential had set, and HSE06 was run on the result. A gap lies between a cell's highest filled and lowest empty levels at Γ, so tail and defect states count. The formation energy is from the elements' crystals and O₂ and N₂ molecules, with no correction. The quench is many orders of magnitude faster than any real melt's, and the glass has no hydrogen or pores, so a deposited film may be denser or lighter. This composition may crystallise, unmix or lose nitrogen when it is really melted.", "check_against_measurements": "None of these values has been checked against measurements.", "atoms_in_the_cell": {"Al": 7, "La": 12, "N": 9, "O": 39, "Si": 12}, "shows_crystalline_order": false, "formation_energy_ev_per_atom": -2.927, "r2scan_gap_ev": 3.379, "hse06_gap_ev": 4.323, "relaxation": {"converged": true, "steps": 8, "energy_change_ev": -0.134, "largest_force_left_ev_per_angstrom": 0.061}, "structure_from_the_learned_potential": {"cubic_cell_side_angstrom": 10.374, "positions_angstrom": {"Al": [[7.411, 8.359, 4.599], [8.544, 10.046, 6.939], [7.542, 8.292, 9.203], [1.255, 6.168, 5.536], [4.771, 7.002, 5.13], [8.926, 5.661, 4.533], [5.898, 9.876, 0.883]], "La": [[3.858, 3.913, 4.319], [1.454, 1.081, 6.498], [2.66, 4.09, 8.078], [2.727, 10.239, 10.308], [5.208, 0.709, 7.386], [0.683, 7.97, 2.72], [9.598, 5.083, 0.036], [5.661, 2.657, 0.407], [4.403, 0.112, 3.529], [6.754, 5.409, 7.304], [7.358, 2.61, 4.214], [1.12, 1.987, 2.623]], "N": [[10.354, 5.982, 6.899], [1.852, 5.56, 10.204], [6.643, 6.779, 2.256], [4.443, 5.914, 0.909], [4.663, 8.795, 1.753], [7.424, 8.949, 0.491], [8.764, 4.021, 8.256], [8.452, 8.791, 3.099], [1.532, 7.698, 8.244]], "O": [[8.627, 1.441, 7.044], [2.996, 0.897, 1.904], [5.698, 8.52, 4.841], [7.96, 6.886, 5.336], [0.402, 0.467, 0.889], [5.498, 5.388, 5.458], [1.81, 7.861, 5.571], [6.584, 2.493, 8.433], [4.044, 7.36, 6.703], [7.353, 4.506, 0.682], [8.771, 4.228, 5.612], [5.071, 0.381, 9.882], [3.045, 9.755, 7.162], [9.938, 8.996, 7.049], [6.324, 6.983, 9.179], [4.759, 5.149, 8.629], [9.26, 7.0, 1.389], [5.888, 3.962, 2.733], [0.208, 6.103, 4.103], [3.529, 3.455, 0.047], [7.231, 9.411, 7.868], [9.027, 7.303, 8.809], [3.727, 7.575, 9.409], [8.18, 9.977, 5.196], [0.247, 3.027, 0.518], [0.371, 10.008, 3.971], [8.997, 1.344, 3.31], [8.829, 1.612, 9.638], [0.642, 3.311, 6.857], [8.279, 4.79, 3.132], [2.55, 5.046, 5.756], [2.482, 1.886, 4.524], [2.531, 4.295, 2.339], [1.689, 8.161, 0.601], [5.509, 1.704, 5.087], [4.071, 6.732, 3.506], [3.431, 2.135, 7.394], [6.027, 0.936, 2.013], [1.09, 1.291, 8.935]], "Si": [[4.9, 7.167, 2.119], [9.134, 10.178, 3.794], [7.921, 7.917, 1.715], [10.251, 7.521, 7.717], [3.028, 4.795, 0.868], [2.14, 7.17, 9.761], [4.862, 6.413, 9.662], [0.027, 1.578, 10.14], [6.972, 5.082, 2.167], [2.666, 8.176, 6.952], [8.214, 2.401, 8.33], [9.792, 4.352, 6.94]]}}, "structure_relaxed_by_dft": {"cubic_cell_side_angstrom": 10.374, "positions_angstrom": {"Al": [[7.389, 8.33, 4.605], [8.56, 10.026, 6.948], [7.578, 8.318, 9.24], [1.267, 6.223, 5.476], [4.791, 6.935, 5.145], [8.942, 5.686, 4.513], [5.862, 9.9, 0.906]], "La": [[3.84, 3.909, 4.254], [1.435, 1.089, 6.534], [2.738, 4.185, 8.001], [2.695, 10.25, 10.302], [5.202, 0.69, 7.388], [0.603, 8.076, 2.64], [9.646, 5.066, 0.031], [5.708, 2.687, 0.367], [4.342, 0.095, 3.562], [6.828, 5.459, 7.329], [7.298, 2.651, 4.255], [1.054, 1.975, 2.663]], "N": [[0.022, 5.999, 6.879], [1.891, 5.54, 10.131], [6.635, 6.788, 2.276], [4.447, 5.914, 0.911], [4.652, 8.786, 1.773], [7.409, 8.992, 0.514], [8.826, 4.001, 8.245], [8.437, 8.789, 3.114], [1.562, 7.727, 8.235]], "O": [[8.74, 1.411, 7.06], [2.872, 0.827, 1.934], [5.681, 8.475, 4.842], [7.958, 6.871, 5.353], [0.295, 0.406, 0.957], [5.526, 5.317, 5.509], [1.844, 7.897, 5.55], [6.622, 2.494, 8.337], [4.054, 7.318, 6.706], [7.386, 4.549, 0.671], [8.837, 4.244, 5.593], [5.063, 0.406, 9.884], [3.085, 9.757, 7.102], [9.949, 8.984, 7.032], [6.36, 7.01, 9.211], [4.847, 5.155, 8.656], [9.227, 7.018, 1.371], [5.895, 3.974, 2.702], [0.202, 6.188, 4.061], [3.557, 3.439, 0.024], [7.254, 9.421, 7.899], [9.058, 7.3, 8.822], [3.762, 7.581, 9.413], [8.122, 9.96, 5.223], [0.197, 2.964, 0.528], [0.308, 10.039, 4.017], [8.914, 1.357, 3.355], [8.74, 1.594, 9.669], [0.707, 3.338, 6.836], [8.282, 4.807, 3.132], [2.559, 5.092, 5.666], [2.479, 1.859, 4.53], [2.515, 4.273, 2.288], [1.702, 8.147, 0.587], [5.482, 1.705, 5.114], [4.112, 6.65, 3.519], [3.409, 2.119, 7.453], [5.957, 0.966, 2.044], [0.975, 1.18, 8.97]], "Si": [[4.889, 7.153, 2.13], [9.076, 10.198, 3.83], [7.887, 7.932, 1.72], [10.271, 7.521, 7.714], [3.045, 4.778, 0.833], [2.176, 7.171, 9.747], [4.905, 6.425, 9.679], [10.313, 1.501, 10.185], [6.985, 5.1, 2.159], [2.703, 8.176, 6.936], [8.252, 2.384, 8.31], [9.844, 4.364, 6.93]]}}, "run_times": ["a learned potential's quench at 7 K/ps in LAMMPS, 4 melts to a run, 4 runs (400 to 402 atoms): 2,925 to 2,996 s each on 4 vCPUs (Intel Xeon).", "a learned potential's quench of 6 small cells in LAMMPS (79 atoms): 263 s on 4 vCPUs (AMD EPYC).", "r²SCAN relaxation, 6 runs (79 to 81 atoms): 41 to 109 s each on 16 vCPUs (Intel Xeon).", "r²SCAN single point, 6 runs (79 to 81 atoms): 5 to 13 s each on 16 vCPUs (Intel Xeon).", "HSE06 single point, 6 runs (79 to 81 atoms): 21 to 38 s each on 16 vCPUs (Intel Xeon)."]}